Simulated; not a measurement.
{"material": "Pm-3m TiIr₃(110) on Pnma LaRhO₃(100)", "family": "metals on semiconductors and insulators", "design": {"substrate": "LaRhO3", "film": "TiIr3", "fit": 1}, "method": "One abrupt interface between two stoichiometric slabs in vacuum, at 0 K, with the film strained to the substrate. Indices are on the axes of each space group's standard setting. Each crystal was relaxed beforehand in r²SCAN+rVV10 in VASP. The learned potential PET-MAD ranked its faces and endings, and with D3 chose the arrangement, and but for magnetic metals and some other magnets set the film's thinning and inner displacements and each slab's far face, which DFT holds as they are. r²SCAN+rVV10 in our DFT code (PAW, 480 eV, dipole correction) relaxed up to 6 Å on each side of the interface, and the same atoms of each slab alone, for up to three pairs of endings. The values are those of the pair with the highest work of separation less the cost of its two cuts, which is the potential's less what the bare slabs gain in DFT. Band edges are those of the unstrained bulk crystals in HSE06, plus any spin–orbit shift from r²SCAN in VASP, lined up by the atoms' potentials in each slab's middle, and followed to the interface along any field there.", "check_against_measurements": {"summary": "The barriers were compared with published measurements on 249 pairs, whatever face was measured and with a pair's two barriers related by its measured gap, and were 0.45 eV off for electrons and 0.53 for holes (root mean square), with the largest misses on wide gaps. Their differences between two substrates under one metal beat predicting none, though for electrons only narrowly without the gaps of over 5 eV, but those between two metals on one substrate didn't: they were 0.44 eV off against 0.38, though 70% of those measured at 0.2 eV or more had the right sign. The works were compared with those of 62 pairs, mostly from liquid drops on ceramics or glass and then raised by 28% (the median by which the solid metals' calculated surface energies exceed their liquids' measured surface tensions), and were 0.76 J/m² too high on average, most of all on nitrides, SiC and diamond, and their differences were worse than predicting none (1.04 against 0.54 J/m²). The dipole is unchecked. Where two metals' barriers were calculated to differ by 0.65 eV or more, the measured difference was typically a third of that, so a ranking of metals is the calculation's, and may not hold in real contacts. The 25 electron barriers that were calculated at 0.6 eV or less, with 1.5 eV or more for holes, were 0.5 eV too low on average. About a fifth of the library was added after this comparison: most of its magnets, ordered alloys and semimetals, every crystal of over 24 atoms, and those with Pr, Nd or a noble gas. Eleven electron barriers with those metals, seven of them Cr's, were then 0.77 eV off, or 0.43 without Cr on BN, which was 2.2 eV too low. Three more were stopped unfinished.", "properties": {"electron barrier": {"bar": "missed, with an error in a change of substrate of 0.63 eV, against a bar of 0.40 and 1.31 for predicting no change", "least_change_taken_as_resolved": "0.65 eV"}, "hole barrier": {"bar": "missed, with an error in a change of substrate of 0.80 eV, against a bar of 0.40 and 1.71 for predicting no change", "least_change_taken_as_resolved": "0.8 eV"}}, "failed": {"a barrier's change between two metals on one substrate": "an error of 0.44 eV, against a bar of 0.40 and 0.38 for predicting no change", "work of separation": "an error in a change of 1.04 J/m², against a bar of 0.45 and 0.54 for predicting no change"}}, "known_limit": "Against measurements of liquid metals on crystals with a gap, this method's works of separation did worse than predicting no change. They are those of ideal, clean faces, and can be many times the measured ones, above all on diamond, SiC and nitrides.", "warnings": ["Nothing tests how far the two crystals would react in time, or whether this interface could be grown. Other faces, endings or oxygen contents can give very different values."], "caution": "Some of these results are doubtful; see the notes after them.", "substrate": {"formula": "LaRhO3", "space_group": "Pnma", "lattice_lengths_A": [5.721, 7.881, 5.514], "face": "(100)", "cells_in_the_ending": 1, "outer_planes_before_relaxing": "O₂, LaO at 0.9 Å, Rh₂O at 1.2 Å, La at 1.5 Å", "on_the_relaxed_bare_face": "each element's outermost atom lies at a depth of 0.0 Å for O, 0.6 Å for La and 1.0 Å for Rh", "hse06_gap_eV": 2.15, "r2scan_rvv10_gap_without_spin_orbit_coupling_eV": 0.87, "spin_orbit_coupling_included": true, "bare_ionisation_energy_eV": 5.56, "bare_electron_affinity_eV": 3.41}, "film": {"formula": "TiIr3", "space_group": "Pm-3m", "lattice_lengths_A": [3.841, 3.841, 3.841], "face": "(110)", "cells_in_the_ending": 1, "outer_planes_before_relaxing": "TiIr, Ir₂ at 1.4 Å, TiIr at 2.7 Å", "on_the_relaxed_bare_face": "each element's outermost atom lies at a depth of 0.0 Å for Ir and 0.0 Å for Ti", "note": "The lattice lengths are the unstrained crystal's, and the bare levels the strained film's.", "bare_work_function_eV": 4.35}, "fit": "2 cells of TiIr₃(110) on 1 of LaRhO₃(100), with [1-10] along [001], in 43.5 Å² and 120 atoms; the film is strained by +2.6% and +1.5% in the plane and −0.9% along its normal", "values": {"electron_barrier_eV": 1.14, "hole_barrier_eV": 1.0, "work_of_separation_J_per_m2": 3.23, "shortest_distance_across_A": 1.81, "interface_dipole_eV": -0.21}, "standard_errors": {"work_of_separation_J_per_m2": 0.04, "electron_barrier_eV": 0.02, "hole_barrier_eV": 0.02, "interface_dipole_eV": 0.18, "shortest_distance_across_A": 0.08}, "definitions": {"electron_barrier_eV": "The substrate's conduction edge less the Fermi level.", "hole_barrier_eV": "The Fermi level less the substrate's valence edge.", "work_of_separation_J_per_m2": "The energy to part the interface into two relaxed slabs, with the film still strained.", "shortest_distance_across_A": "The shortest distance between an atom of the substrate and one of the film.", "interface_dipole_eV": "How far joining raises the film's levels against the substrate's, from where a common vacuum level puts them.", "standard_errors": "Rough allowances for tied endings, a field in a slab, charge in r²SCAN's bands or a semimetal's gap on the k-mesh. They aren't statistical, and leave out the method's own error."}, "search": ["the learned potential PET-MAD, with D3's dispersion, relaxed 32 placings of 4 pairs of endings, and has a work of separation of 3.52 J/m² for this one", "LaRhO₃ ends, before relaxing and in one cell of its face, in O₂, LaO at 0.9 Å, Rh₂O at 1.2 Å, La at 1.5 Å", "TiIr₃ ends, before relaxing and in one cell of its face, in TiIr, Ir₂ at 1.4 Å, TiIr at 2.7 Å"], "other_endings": ["in the same DFT with TiIr₃ ending in Ir₂, TiIr at 1.4 Å, Ir₂ at 2.7 Å, which ranks 0.05 J/m² behind: electron barrier 1.19 eV, hole barrier 0.96 eV, dipole +0.15 eV and work of separation 3.15 J/m², with a bare work function of 4.75 eV for TiIr₃ and Ir–O nearest across (its joined cell's furthest atom, of O, moved 1.00 Å; less sure, for charge in r²SCAN's own bands, states deep in a bare slab's gap and the start of a reaction or of mixing)", "in the same DFT with LaRhO₃ ending in O, O at 0.6 Å, LaO at 1.5 Å, Rh₂O at 1.8 Å (the cut goes through a plane of O₂, and leaves it partly filled, with O), which ranks 0.53 J/m² behind: electron barrier 1.10 eV, hole barrier 1.05 eV, dipole −0.84 eV and work of separation 2.81 J/m², with a bare ionisation energy of 6.24 eV for LaRhO₃ and Ti–O nearest across (its joined cell's furthest atom, of Ir, moved 0.30 Å; less sure, for a rearranged bare slab)", "another pair of endings ties with the first, in this ranking or in the potential's alone, so its values could have come first"], "bonding": "shortest distance across 1.81 Å (Ti–O, the film's atom first); contacts within 1.17 times their covalent radii and 0.7 Å of both atoms' shortest: Ti–O 4.6 per nm² at 1.81 Å, Ir–Rh 4.6 per nm² at 2.56 Å, Ir–La 2.3 per nm² at 3.80 Å", "structure": {"cell_A": [[5.514, 0.0, 0.0], [0.0, 7.881, 0.0], [0.0, 0.0, 50.4]], "symbols": "O O La O Rh Rh O La O O O O La O Rh Rh O La O O O O La O Rh Rh O La O O O O La O Rh Rh O La O O O O La O Rh Rh O La O O O O La O Rh Rh O La O O O O La O Rh Rh O La O O O O La O Rh Rh O La O O Ir Ir Ti Ir Ir Ir Ti Ir Ir Ir Ti Ir Ir Ir Ti Ir Ir Ir Ti Ir Ir Ir Ti Ir Ir Ir Ti Ir Ir Ir Ti Ir Ir Ir Ti Ir Ir Ir Ti Ir", "substrate_atoms": 80, "positions_from_the_learned_potential_A": [[4.57, 3.78, 7.5], [4.58, 0.15, 7.5], [5.46, 5.91, 8.14], [2.37, 1.97, 8.31], [2.92, 0.08, 8.55], [2.91, 3.85, 8.55], [3.23, 5.91, 8.59], [5.48, 1.97, 8.65], [1.1, 4.31, 9.59], [1.1, 7.5, 9.59], [3.77, 3.63, 10.32], [3.77, 0.32, 10.32], [2.62, 5.91, 10.98], [0.52, 1.97, 11.07], [0.0, 0.0, 11.29], [0.0, 3.94, 11.29], [4.97, 5.91, 11.45], [2.8, 1.97, 11.71], [1.66, 4.32, 12.49], [1.66, 7.5, 12.49], [4.44, 3.55, 13.05], [4.44, 0.39, 13.05], [0.08, 5.91, 13.85], [2.22, 1.97, 14.06], [2.76, 0.0, 14.19], [2.76, 3.94, 14.19], [3.29, 5.91, 14.32], [5.43, 1.97, 14.54], [1.08, 4.33, 15.34], [1.08, 7.49, 15.34], [3.83, 3.55, 15.91], [3.83, 0.39, 15.91], [2.67, 5.91, 16.71], [0.54, 1.97, 16.92], [0.0, 0.0, 17.05], [0.0, 3.94, 17.05], [4.98, 5.91, 17.19], [2.84, 1.97, 17.4], [1.68, 4.33, 18.2], [1.68, 7.49, 18.2], [4.44, 3.55, 18.77], [4.44, 0.39, 18.77], [0.08, 5.91, 19.57], [2.22, 1.97, 19.78], [2.76, 0.0, 19.91], [2.76, 3.94, 19.91], [3.29, 5.91, 20.05], [5.43, 1.97, 20.26], [1.08, 4.33, 21.06], [1.08, 7.49, 21.06], [3.83, 3.55, 21.63], [3.83, 0.39, 21.63], [2.67, 5.91, 22.43], [0.54, 1.97, 22.64], [0.0, 0.0, 22.78], [0.0, 3.94, 22.78], [4.98, 5.91, 22.91], [2.84, 1.97, 23.12], [1.68, 4.33, 23.92], [1.68, 7.49, 23.92], [4.44, 3.53, 24.47], [4.44, 0.41, 24.47], [0.05, 5.91, 25.36], [2.21, 1.97, 25.61], [2.74, 0.0, 25.6], [2.74, 3.94, 25.6], [3.24, 5.91, 25.68], [5.39, 1.97, 26.03], [1.09, 4.24, 26.71], [1.09, 7.58, 26.71], [3.78, 3.59, 27.36], [3.79, 0.35, 27.36], [2.66, 5.91, 28.06], [0.31, 1.97, 28.47], [5.37, 7.83, 28.62], [5.37, 3.99, 28.62], [5.0, 5.91, 28.18], [2.65, 1.97, 28.57], [1.73, 4.17, 29.45], [1.73, 7.65, 29.45], [5.33, 1.97, 42.9], [2.48, 1.97, 42.9], [1.15, 0.0, 41.69], [3.9, 7.88, 41.7], [2.52, 1.97, 40.33], [5.29, 1.96, 40.32], [3.9, 7.88, 39.0], [1.14, 7.88, 38.98], [5.28, 1.97, 37.64], [2.52, 1.96, 37.64], [1.14, 7.88, 36.3], [3.9, 7.88, 36.3], [2.53, 1.96, 34.93], [5.27, 1.97, 34.94], [3.89, 0.01, 33.64], [1.14, 0.0, 33.65], [5.23, 1.96, 32.25], [2.54, 1.96, 32.17], [1.03, 7.84, 31.11], [3.92, 7.86, 30.96], [5.33, 5.91, 42.9], [2.48, 5.91, 42.9], [1.15, 3.94, 41.69], [3.9, 3.94, 41.7], [2.52, 5.91, 40.33], [5.29, 5.9, 40.32], [3.9, 3.94, 39.0], [1.14, 3.94, 38.98], [5.28, 5.91, 37.64], [2.52, 5.91, 37.64], [1.14, 3.94, 36.3], [3.9, 3.94, 36.3], [2.53, 5.91, 34.94], [5.28, 5.91, 34.94], [3.9, 3.92, 33.64], [1.14, 3.93, 33.65], [5.25, 5.91, 32.26], [2.58, 5.91, 32.25], [1.02, 3.97, 31.11], [3.91, 3.95, 30.96]], "relaxed_positions_A": [[4.57, 3.78, 7.5], [4.58, 0.15, 7.5], [5.46, 5.91, 8.14], [2.37, 1.97, 8.31], [2.92, 0.08, 8.55], [2.91, 3.85, 8.55], [3.23, 5.91, 8.59], [5.48, 1.97, 8.65], [1.1, 4.31, 9.59], [1.1, 7.5, 9.59], [3.77, 3.63, 10.32], [3.77, 0.32, 10.32], [2.62, 5.91, 10.98], [0.52, 1.97, 11.07], [0.0, 0.0, 11.29], [0.0, 3.94, 11.29], [4.97, 5.91, 11.45], [2.8, 1.97, 11.71], [1.66, 4.32, 12.49], [1.66, 7.5, 12.49], [4.44, 3.55, 13.05], [4.44, 0.39, 13.05], [0.08, 5.91, 13.85], [2.22, 1.97, 14.06], [2.76, 0.0, 14.19], [2.76, 3.94, 14.19], [3.29, 5.91, 14.32], [5.43, 1.97, 14.54], [1.08, 4.33, 15.34], [1.08, 7.49, 15.34], [3.83, 3.55, 15.91], [3.83, 0.39, 15.91], [2.67, 5.91, 16.71], [0.54, 1.97, 16.92], [0.0, 0.0, 17.05], [0.0, 3.94, 17.05], [4.98, 5.91, 17.19], [2.84, 1.97, 17.4], [1.68, 4.33, 18.2], [1.68, 7.49, 18.2], [4.44, 3.55, 18.77], [4.44, 0.39, 18.77], [0.08, 5.91, 19.57], [2.22, 1.97, 19.78], [2.76, 0.0, 19.91], [2.76, 3.94, 19.91], [3.29, 5.91, 20.05], [5.43, 1.97, 20.26], [1.08, 4.33, 21.06], [1.08, 7.49, 21.06], [3.83, 3.55, 21.63], [3.83, 0.39, 21.63], [2.67, 5.91, 22.43], [0.54, 1.97, 22.64], [0.0, 0.0, 22.78], [0.0, 3.94, 22.78], [4.98, 5.91, 22.91], [2.84, 1.97, 23.12], [1.68, 4.33, 23.92], [1.68, 7.49, 23.92], [4.43, 3.55, 24.47], [4.43, 0.39, 24.47], [0.05, 5.91, 25.36], [2.21, 1.97, 25.62], [2.72, -0.01, 25.6], [2.72, 3.95, 25.6], [3.22, 5.91, 25.72], [5.38, 1.97, 26.0], [1.09, 4.23, 26.74], [1.09, 7.59, 26.74], [3.77, 3.59, 27.37], [3.77, 0.35, 27.37], [2.61, 5.91, 28.08], [0.2, 1.97, 28.46], [5.29, 7.85, 28.71], [5.29, 3.98, 28.71], [5.01, 5.91, 28.25], [2.59, 1.97, 28.53], [1.64, 4.15, 29.46], [1.64, 7.68, 29.46], [5.72, 1.97, 43.03], [2.87, 1.97, 43.03], [1.53, 0.01, 41.81], [4.29, 7.88, 41.83], [2.9, 1.97, 40.45], [5.67, 1.97, 40.45], [4.29, 7.88, 39.13], [1.53, 7.88, 39.1], [5.67, 1.97, 37.77], [2.91, 1.97, 37.77], [1.53, 7.88, 36.42], [4.29, 7.88, 36.42], [2.91, 1.97, 35.06], [5.64, 1.97, 35.05], [4.27, 0.02, 33.83], [1.51, 0.01, 33.79], [5.6, 1.97, 32.35], [2.93, 1.97, 32.31], [1.49, 7.82, 31.26], [4.28, 7.87, 31.06], [5.72, 5.91, 43.03], [2.87, 5.91, 43.03], [1.53, 3.95, 41.81], [4.29, 3.94, 41.83], [2.9, 5.91, 40.45], [5.67, 5.91, 40.45], [4.29, 3.94, 39.13], [1.53, 3.94, 39.1], [5.67, 5.91, 37.77], [2.91, 5.91, 37.77], [1.53, 3.94, 36.42], [4.29, 3.94, 36.42], [2.91, 5.91, 35.06], [5.63, 5.91, 35.06], [4.27, 3.92, 33.83], [1.51, 3.93, 33.79], [5.6, 5.91, 32.38], [2.95, 5.91, 32.36], [1.49, 4.0, 31.26], [4.28, 3.95, 31.06]], "largest_force_eV_per_A": 0.03}, "notes_on_the_results": {"warnings": ["The slab of LaRhO₃ carries a field, by which its levels are put 0.19 eV higher at the interface than in its middle. The values are less sure for that.", "Alone, the slab of LaRhO₃ has states deep in its gap, as a face that isn't fully reconstructed does. Its bare levels, the dipole and the work may therefore be far from a real surface's, and so may the line-up where the crystals hardly bond."]}, "run_times": ["structure search with the learned potential PET-MAD and D3 (120 atoms): 294 s on 16 vCPUs (AMD EPYC).", "r²SCAN+rVV10 potentials and edges of a bulk crystal in our DFT code (20 atoms): 6 s on 16 vCPUs (AMD EPYC).", "HSE06 band edges of a bulk crystal in our DFT code (20 atoms): 7 s on 60 vCPUs (AMD EPYC).", "r²SCAN+rVV10 relaxation of a slab in our DFT code, 7 runs (40 to 120 atoms): 42 to 1,248 s each on 16 vCPUs (AMD EPYC).", "r²SCAN+rVV10 single point of a slab in our DFT code, 7 runs (40 to 120 atoms): 31 to 878 s each on 16 vCPUs (AMD EPYC, Intel Xeon)."]}